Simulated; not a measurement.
{"property": "local vibrational modes of a defect", "host": "hafnon, HfSiO₄", "formula": "HfSiO4", "defect": "Si on a site of Hf paired with a vacancy of Hf", "symbol": "Si_Hf–v_Hf", "charge": "-4", "space_group_of_the_host": "I4_1/amd", "series": ["Local modes of Si on a site of Hf paired with another defect, in hafnon, HfSiO₄", "Local modes of Si_Hf–v_Hf in hafnon, HfSiO₄, by charge", "Local modes of Si_Hf–v_Hf(-4) across hosts"], "method": "Every value is calculated by DFT, and not measured, in the plane-wave PAW program VASP 6.6.1, and is in the meta-GGA r²SCAN unless it's under another method's name. The cell has 96 sites, on the lattice of r²SCAN in our DFT code, with one mean-value k-point, a cutoff of 500 eV and the PAW files Hf_sv_GW, O_GW_new and Si. Its charge has a uniform background, and its forces no correction for that. Each run began with a rough one in PBEsol, from neutral atoms, whose mismatch in charge can set off a BRMIX warning there. The form and spin that it starts from were the lowest at this charge in HSE06, in a search of many sites, shapes and spins in our DFT code, on an earlier build, in which this charge is stable for some Fermi levels. That leaves out states whose carrier spreads into the host's bands. Such a search misses a lower form in about 4% of cases. r²SCAN relaxed that start, and moved the light atom (Si#1) by ±0.02 Å along three axes. The other force constants began as the perfect supercell's in r²SCAN, with guessed springs for new bonds. Those that a local mode needs were then calculated, by further moves along it, until at least 95% of it lay along calculated moves. That analysis is by our own code. To compare methods, the screened hybrid HSE06 and the GGAs PBEsol and RPBE were each set to relax the defect in that cell, and to move it there along the highest of those modes, up to three (only the highest of a degenerate set), allowing for a small change in their shape. All keep that one lattice. Each method's own would change its values. There is no dispersion term, spin–orbit coupling, temperature or zero-point expansion of the lattice.", "lab_check": "For modes of heavier atoms, r²SCAN passed a check against 45 measured lines in semiconductors, with none in an oxide. It found no mode for one. Its harmonic values of the rest were 2.0% off on average and 9% at worst, and its changes between defects in one host were 8% off, with the right sign in 269 of the 270 that were over 3%. HSE06 was about 2% off, and PBEsol and RPBE 3 to 4% too low. Over both H and heavier atoms, 45 isotope shifts were 4.6% off. Most of the measured lines were read in abstracts, reviews and tables, and no mode in a gap of the host's bands was among them.", "known_error": "In 95 defects in oxides, nitrides and other crystals with wide gaps, a cell of about twice this size changed local modes by 0.5% on average and 2.6% at most, but for one that relaxed otherwise. A 2×2×2 k-mesh changed those of about 120 defects by 0.2% on average and 3% at most. Harder PAW files at 950 eV changed 115 defects' modes by 0.5% on average and 7% at most. Moving every atom changed three defects' by at most 0.2%. A mode near a band's edge can count as local in one cell and not in another, and one can be missed if it's weakly localised, above all in a gap, or if it lies mostly on a displaced neighbour. Under 1,000 cm⁻¹ HSE06's values, which come from its forces, are now and then rough. ", "definitions": "A local mode here lies outside the perfect crystal's phonon bands (over 1% above their top, or in a gap and 2.5% clear of them), and has at least 30% of its kinetic energy on the light atoms and their neighbours. The defect's other atoms may have modes of their own, which are given apart, and only where they were calculated and lie over 2% above the bands. The point group is that of the atoms within about 3 Å of the defect, to 0.05 Å. Modes that it makes degenerate are given as one, at their mean, since the cell's shape and its k-points can split them, and can lower the point group too. Wavenumbers are harmonic unless they're called anharmonic, and are for each element's commonest isotope. Whether a mode shows in infrared absorption or Raman scattering isn't calculated. A light atom's force constants and own wavenumbers are with every other atom held, along its three principal axes, and aren't lines of a spectrum. Its quartiles are those of the wavenumbers among which its kinetic energy along that axis is shared once all atoms move. Inside the host's bands these are rough, since they rest mostly on the perfect crystal's force constants, and are no sharp lines. A small v is a vacancy.", "structure_in_r²SCAN": {"shape": "One Si lies between the sites, with 4 O at 1.59 to 1.67 Å. An 8-fold site of Hf is empty, 2.05 Å from the Si. An 8-fold site of Hf is empty, 2.05 Å from the Si. The two empty sites are 3.61 Å apart.", "point_group": "C2", "atoms_Å": {"Si#1": "0.000 0.000 0.000", "O#2": "0.849 0.347 -1.303", "O#3": "0.850 -0.347 1.302", "O#4": "-1.033 -1.295 -0.219", "O#5": "-1.034 1.295 0.220", "Si#6": "0.959 1.670 -2.260", "Si#7": "0.960 -1.669 2.259", "Si#8": "-2.331 -1.602 0.780", "Si#9": "-2.331 1.602 -0.779"}, "largest_force_left_eV/Å": 0.006}, "electrons_in_r²SCAN": {"net_spin_μB": 0, "least_gap_within_one_spin_at_the_k_point_eV": 5.51, "energies_of_other_net_spins_above_it_unrelaxed_eV": {"2 μB": 5.69}}, "top_of_the_host's_phonon_bands_in_r²SCAN": "1117 cm⁻¹, from the force constants of a perfect cell of 180 sites. Those lack the long-range field of the longest longitudinal optical waves, which may lie higher, or in a gap. Without that field a gap among the optical bands can also close, and a mode in it then isn't listed.", "local_modes": [{"r²SCAN_wavenumber_cm⁻¹": 786, "degeneracy": 1, "lies": "in the gap between the host's phonon bands, from 681 to 877 cm⁻¹", "shares_of_its_kinetic_energy": {"Si#1": 0.25, "Si#6": 0.15, "Si#7": 0.15, "O#3": 0.11, "O#2": 0.11, "O#5": 0.03, "O#4": 0.03}, "moves_for_a_longest_of_1": {"Si#1": "0.00 -0.06 -1.00", "O#2": "-0.25 0.85 -0.01", "O#3": "0.25 0.85 -0.01", "O#4": "0.26 0.30 0.19", "O#5": "-0.26 0.30 0.20", "Si#6": "0.01 -0.64 0.44", "Si#7": "-0.01 -0.63 0.44", "Si#8": "-0.08 0.00 -0.04", "Si#9": "0.08 0.00 -0.05"}, "changes_of_bonds_with_those_moves": {"Si#1–O#2": -0.74, "Si#1–O#3": 0.74, "Si#1–O#4": -0.6, "Si#1–O#5": 0.6}, "direction_of_Si#1's_move": "4° from the c axis", "isotopes_in_r²SCAN": [{"change": "³⁰Si in place of ²⁸Si at Si#1", "wavenumber_cm⁻¹": 779, "shift_cm⁻¹": -6.8}], "by_method_cm⁻¹": {"r²SCAN": 786, "HSE06": 787, "PBEsol": 768, "RPBE": 778}, "methods'_range_as_%_of_their_mean": 2.4}, {"r²SCAN_wavenumber_cm⁻¹": 758, "degeneracy": 1, "lies": "in the gap between the host's phonon bands, from 681 to 877 cm⁻¹", "shares_of_its_kinetic_energy": {"Si#1": 0.25, "O#3": 0.1, "O#2": 0.1, "Si#7": 0.09, "Si#6": 0.09, "Si#9": 0.06, "Si#8": 0.06, "O#5": 0.04, "O#4": 0.04}, "moves_for_a_longest_of_1": {"Si#1": "-1.00 0.00 0.00", "O#2": "0.52 -0.63 -0.10", "O#3": "0.52 0.64 0.10", "O#4": "-0.32 0.16 0.42", "O#5": "-0.32 -0.16 -0.43", "Si#6": "-0.03 0.50 -0.34", "Si#7": "-0.03 -0.50 0.35", "Si#8": "0.38 0.02 -0.32", "Si#9": "0.38 -0.01 0.33"}, "changes_of_bonds_with_those_moves": {"Si#1–O#2": 0.75, "Si#1–O#3": 0.75, "Si#1–O#4": -0.59, "Si#1–O#5": -0.6}, "direction_of_Si#1's_move": "90° from the c axis", "isotopes_in_r²SCAN": [{"change": "³⁰Si in place of ²⁸Si at Si#1", "wavenumber_cm⁻¹": 751, "shift_cm⁻¹": -6.5}], "by_method_cm⁻¹": {"r²SCAN": 758, "HSE06": 760, "PBEsol": 739, "RPBE": 750}, "methods'_range_as_%_of_their_mean": 2.8}, {"r²SCAN_wavenumber_cm⁻¹": 742, "degeneracy": 1, "lies": "in the gap between the host's phonon bands, from 681 to 877 cm⁻¹", "shares_of_its_kinetic_energy": {"Si#1": 0.27, "O#4": 0.15, "O#5": 0.15, "Si#8": 0.11, "Si#9": 0.1}, "moves_for_a_longest_of_1": {"Si#1": "0.01 1.00 0.06", "O#2": "-0.10 0.09 -0.13", "O#3": "0.10 0.09 -0.13", "O#4": "0.16 -0.64 -0.74", "O#5": "-0.16 -0.65 -0.73", "Si#6": "-0.01 -0.17 0.18", "Si#7": "0.01 -0.16 0.17", "Si#8": "-0.42 -0.01 0.48", "Si#9": "0.41 0.00 0.47"}, "changes_of_bonds_with_those_moves": {"Si#1–O#2": -0.1, "Si#1–O#4": 1.28, "Si#1–O#5": -1.28}, "direction_of_Si#1's_move": "87° from the c axis", "isotopes_in_r²SCAN": [{"change": "³⁰Si in place of ²⁸Si at Si#1", "wavenumber_cm⁻¹": 735, "shift_cm⁻¹": -6.6}], "by_method_cm⁻¹": {"r²SCAN": 742, "HSE06": 747, "PBEsol": 723, "RPBE": 728}, "methods'_range_as_%_of_their_mean": 3.2}], "modes_above_the_bands_on_the_defect's_other_atoms": [{"r²SCAN_wavenumber_cm⁻¹": 1142, "atom_with_the_largest_share": "O (18%), 3.4 Å from the nearest light atom, with Si at 1.57 Å and Hf at 2.01 Å"}], "light_atoms_in_r²SCAN": [{"atom": "Si#1", "neighbours_Å": {"O#2": 1.594, "O#3": 1.594, "O#4": 1.671, "O#5": 1.671}, "principal_axes": [{"axis": "0.00 -0.41 0.91", "force_constant_eV/Å²": 59.8, "own_wavenumber_cm⁻¹": 762, "quartiles_cm⁻¹": [370, 790, 1110]}, {"axis": "1.00 0.00 0.00", "force_constant_eV/Å²": 43.7, "own_wavenumber_cm⁻¹": 652, "quartiles_cm⁻¹": [290, 560, 760]}, {"axis": "0.00 0.91 0.41", "force_constant_eV/Å²": 31.7, "own_wavenumber_cm⁻¹": 555, "quartiles_cm⁻¹": [200, 500, 740]}]}], "bonds_by_method_Å": {"mean from Si#1 to O#2 and O#3": {"r²SCAN": 1.594, "HSE06": 1.593, "PBEsol": 1.603, "RPBE": 1.604}}, "host_crystal": {"primitive_cell_Å": ["3.2906 3.2906 2.9854", "-3.2906 -3.2906 2.9854", "3.2906 -3.2906 -2.9854"], "supercell_matrices": {"96 sites": [[-2, 0, 0], [0, 0, -2], [-2, -2, -2]]}}, "run_times": ["r²SCAN relaxation, force constants and local modes, in VASP, in the small cell (95 atoms): 8,751 s on 16 vCPUs (Intel Xeon).", "HSE06 relaxation and displacements, in VASP, in the small cell (95 atoms): 4,613 s on 32 vCPUs (Intel Xeon).", "PBEsol relaxation and displacements, in VASP, in the small cell (95 atoms): 1,258 s on 16 vCPUs (AMD EPYC).", "RPBE relaxation and displacements, in VASP, in the small cell (95 atoms): 762 s on 16 vCPUs (Intel Xeon).", "r²SCAN single point at another spin, in VASP, in the small cell (95 atoms): 738 s on 16 vCPUs (Intel Xeon)."]}